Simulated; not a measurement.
{"formula": "BaGa2O4", "space_group": "Cmc2_1", "property": "phonon spectrum", "method": {"name": "harmonic phonons by finite displacements in r²SCAN", "program": "The DFT code for the forces and phonopy 4.13 for the interpolation, with our own scripts for the force constants and sums", "known_error": "In our tests of r²SCAN on insulators without moments, the highest optical frequency at Γ, without any longitudinal shift, was typically 1.3% from the measured one (91 crystals) and the entropy at 298 K 1.2% (62), with nine in ten within about 6 and 4%, but one soft polar mode was 30% too low."}, "notes": ["The force constants are from frozen waves at 6 distinct wavevectors, on a superlattice that is at least 10 Å across.", "The LO–TO splitting is from Born charges and ε∞ found by perturbation theory with r²SCAN.", "The optical frequencies at Γ are without the shift of the longitudinal modes.", "The sums over the modes are given whether or not the crystal survives to each temperature, and leave out anharmonicity and thermal expansion.", "An instability between the calculated wavevectors could be missed, as could a weak one to a uniform strain.", "The Debye temperature is that of a Debye spectrum with the same mean frequency, and can lie far from the usual one, which rests on the sound waves.", "The dispersion's lines are in the reciprocal axes of the conventional cell, and run from Γ up to the wave that doubles the primitive cell. A point with * is interpolated, which is least sure for the lowest branches, and can make a real mode imaginary. At ζ = 0 the longitudinal modes have their shift for that direction.", "Wavevectors q are in the reciprocal axes of the conventional cell. After ≡ comes the shortest equivalent one.", "The remaining notes are on the crystal's structure and ground state.", "The gap in r²SCAN is typically 20 to 30% too narrow, by our tests."], "values": {"has_imaginary_modes": false, "highest_frequency_cm-1": 834, "optical_frequencies_at_gamma_cm-1": [70, 77, 78, 82, 83, 85, 91, 93, 94, 99, 99, 105, 106, 113, 117, 117, 122, 124, 139, 141, 146, 155, 156, 169, 177, 181, 186, 202, 206, 210, 212, 218, 226, 237, 241, 243, 245, 248, 248, 254, 258, 260, 270, 274, 281, 295, 305, 308, 322, 333, 350, 380, 409, 459, 470, 484, 503, 507, 512, 513, 517, 525, 536, 541, 574, 654, 656, 657, 658, 660, 663, 668, 669, 687, 714, 717, 739, 779, 783, 797, 805], "highest_longitudinal_frequency_at_gamma_cm-1": 834, "frequencies_at_zone_boundary_cm-1": {"q = (1, 0, 0) ≡ (0, 1, 0)": [40, 46, 46, 48, 73, 78, 79, 81, 86, 88, 92, 94, 102, 104, 105, 107, 112, 126, 127, 131, 132, 136, 139, 147, 150, 167, 172, 172, 183, 186, 200, 204, 208, 210, 214, 231, 234, 236, 237, 246, 253, 257, 261, 267, 270, 270, 272, 284, 292, 304, 312, 319, 350, 361, 379, 411, 459, 471, 484, 503, 507, 508, 512, 521, 530, 546, 566, 569, 650, 655, 660, 662, 666, 667, 668, 687, 716, 717, 725, 742, 777, 789, 792, 806], "q = (1/2, 1/2, 0)": [46, 47, 58, 66, 68, 75, 77, 79, 87, 90, 93, 99, 100, 103, 109, 113, 114, 119, 121, 122, 123, 131, 133, 141, 146, 161, 163, 171, 180, 189, 200, 200, 212, 215, 220, 222, 230, 234, 242, 254, 255, 257, 263, 265, 269, 273, 276, 283, 297, 310, 316, 330, 338, 347, 393, 393, 472, 473, 500, 507, 510, 510, 511, 519, 535, 546, 554, 562, 654, 657, 658, 662, 663, 666, 670, 688, 690, 713, 713, 732, 782, 789, 801, 828], "q = (1/2, 1/2, 1/2)": [62, 62, 72, 72, 79, 79, 86, 86, 89, 89, 94, 94, 100, 100, 105, 105, 112, 112, 125, 125, 139, 139, 154, 154, 158, 158, 167, 167, 175, 175, 189, 189, 199, 199, 209, 209, 223, 223, 234, 234, 253, 253, 258, 258, 271, 271, 292, 292, 305, 305, 317, 317, 347, 347, 392, 392, 484, 484, 501, 501, 507, 507, 514, 514, 547, 547, 564, 564, 646, 646, 646, 646, 670, 670, 684, 684, 719, 719, 725, 725, 786, 786, 802, 802], "q = (1, 0, 1/2) ≡ (0, 1, 1/2)": [64, 64, 77, 77, 80, 80, 83, 83, 85, 85, 91, 91, 103, 103, 107, 107, 116, 116, 128, 128, 134, 134, 152, 152, 156, 156, 164, 164, 184, 184, 204, 204, 204, 204, 212, 212, 217, 217, 236, 236, 237, 237, 256, 256, 266, 266, 286, 286, 302, 302, 324, 324, 350, 350, 397, 397, 476, 476, 499, 499, 509, 509, 521, 521, 534, 534, 573, 573, 643, 643, 648, 648, 669, 669, 682, 682, 722, 722, 732, 732, 784, 784, 797, 797], "q = (0, 0, 1/2)": [66, 66, 68, 68, 71, 71, 86, 86, 93, 93, 93, 93, 102, 102, 111, 111, 114, 114, 124, 124, 137, 137, 146, 146, 160, 160, 175, 175, 177, 177, 191, 191, 198, 198, 215, 215, 218, 218, 235, 235, 248, 248, 263, 263, 269, 269, 281, 281, 307, 307, 319, 319, 346, 346, 397, 397, 473, 473, 504, 504, 508, 508, 520, 520, 532, 532, 576, 576, 644, 644, 647, 647, 668, 668, 682, 682, 724, 724, 730, 730, 784, 784, 797, 797]}, "dispersion_cm-1": {"(ζ, 0, 0)": {"ζ = 0": [0, 0, 0, 70, 77, 78, 82, 83, 85, 91, 93, 95, 99, 102, 105, 107, 117, 117, 122, 124, 133, 139, 141, 155, 155, 156, 169, 177, 181, 186, 202, 206, 210, 213, 218, 226, 237, 242, 243, 245, 248, 254, 256, 260, 260, 270, 274, 281, 305, 308, 322, 326, 333, 350, 380, 409, 459, 484, 496, 503, 512, 513, 514, 525, 536, 541, 546, 574, 654, 657, 658, 660, 663, 663, 668, 685, 687, 715, 717, 739, 782, 783, 797, 834], "ζ = 1/2*": [45, 50, 58, 65, 66, 69, 78, 82, 86, 92, 96, 97, 100, 104, 109, 112, 113, 119, 119, 121, 128, 133, 135, 141, 142, 155, 161, 180, 183, 189, 193, 201, 209, 215, 221, 227, 230, 236, 238, 252, 254, 259, 264, 265, 269, 273, 276, 283, 298, 309, 320, 323, 342, 346, 393, 394, 472, 472, 500, 508, 510, 510, 510, 519, 537, 545, 554, 561, 653, 657, 660, 661, 664, 666, 670, 689, 689, 713, 713, 732, 782, 789, 800, 829], "ζ = 1": [40, 46, 46, 48, 73, 78, 79, 81, 86, 88, 92, 94, 102, 104, 105, 107, 112, 126, 127, 131, 132, 136, 139, 147, 150, 167, 172, 172, 183, 186, 200, 204, 208, 210, 214, 231, 234, 236, 237, 246, 253, 257, 261, 267, 270, 270, 272, 284, 292, 304, 312, 319, 350, 361, 379, 411, 459, 471, 484, 503, 507, 508, 512, 521, 530, 546, 566, 569, 650, 655, 660, 662, 666, 667, 668, 687, 716, 717, 725, 742, 777, 789, 792, 806]}, "(0, ζ, 0)": {"ζ = 0": [0, 0, 0, 70, 77, 78, 82, 83, 86, 91, 94, 95, 99, 99, 105, 106, 113, 117, 121, 124, 139, 141, 144, 146, 155, 155, 171, 178, 181, 187, 202, 206, 212, 218, 218, 226, 237, 241, 243, 246, 248, 254, 257, 258, 265, 270, 274, 281, 295, 305, 311, 333, 336, 361, 380, 412, 459, 470, 484, 503, 507, 512, 517, 525, 530, 536, 563, 575, 656, 657, 658, 660, 663, 668, 669, 687, 715, 716, 727, 743, 779, 783, 797, 805], "ζ = 1/2*": [20, 24, 47, 64, 65, 78, 78, 83, 86, 88, 91, 101, 101, 103, 104, 107, 114, 120, 125, 126, 132, 136, 144, 149, 154, 165, 170, 171, 176, 190, 204, 207, 207, 215, 219, 224, 236, 238, 239, 246, 250, 257, 258, 264, 266, 270, 275, 281, 293, 304, 311, 324, 345, 361, 380, 412, 459, 471, 484, 503, 507, 512, 512, 524, 528, 542, 564, 572, 652, 656, 659, 661, 665, 667, 669, 687, 715, 717, 726, 743, 778, 786, 795, 806], "ζ = 1": [40, 46, 46, 48, 73, 78, 79, 81, 86, 88, 92, 94, 102, 104, 105, 107, 112, 126, 127, 131, 132, 136, 139, 147, 150, 167, 172, 172, 183, 186, 200, 204, 208, 210, 214, 231, 234, 236, 237, 246, 253, 257, 261, 267, 270, 270, 272, 284, 292, 304, 312, 319, 350, 361, 379, 411, 459, 471, 484, 503, 507, 508, 512, 521, 530, 546, 566, 569, 650, 655, 660, 662, 666, 667, 668, 687, 716, 717, 725, 742, 777, 789, 792, 806]}, "(0, 0, ζ)": {"ζ = 0": [0, 0, 0, 70, 78, 80, 82, 83, 85, 91, 93, 95, 99, 99, 105, 106, 113, 117, 122, 124, 131, 139, 141, 146, 155, 163, 169, 177, 185, 186, 203, 206, 210, 212, 218, 226, 237, 241, 245, 248, 248, 254, 258, 260, 260, 270, 277, 289, 295, 307, 308, 322, 336, 350, 394, 409, 459, 470, 487, 503, 507, 513, 517, 525, 530, 541, 562, 574, 654, 656, 657, 659, 660, 663, 669, 687, 714, 717, 733, 739, 779, 783, 797, 805], "ζ = 1/4*": [38, 41, 67, 70, 75, 79, 84, 86, 88, 90, 91, 91, 99, 105, 107, 108, 116, 116, 122, 124, 130, 133, 146, 155, 156, 158, 161, 169, 182, 185, 190, 203, 205, 211, 212, 221, 232, 233, 238, 245, 246, 256, 257, 259, 263, 274, 278, 291, 296, 304, 315, 323, 339, 348, 395, 403, 467, 473, 495, 501, 503, 512, 523, 527, 530, 532, 567, 579, 648, 650, 651, 651, 666, 667, 673, 686, 719, 722, 731, 734, 781, 785, 796, 803], "ζ = 1/2": [66, 66, 68, 68, 71, 71, 86, 86, 93, 93, 93, 93, 102, 102, 111, 111, 114, 114, 124, 124, 137, 137, 146, 146, 160, 160, 175, 175, 177, 177, 191, 191, 198, 198, 215, 215, 218, 218, 235, 235, 248, 248, 263, 263, 269, 269, 281, 281, 307, 307, 319, 319, 346, 346, 397, 397, 473, 473, 504, 504, 508, 508, 520, 520, 532, 532, 576, 576, 644, 644, 647, 647, 668, 668, 682, 682, 724, 724, 730, 730, 784, 784, 797, 797]}}, "density_of_states": {"bin_width_cm-1": 50, "percent_of_modes": [1, 13, 14, 9, 11, 9, 6, 2, 0, 4, 8, 2, 2, 7, 5, 4, 1]}, "mean_frequency_cm-1": 333, "mean_frequency_by_element_cm-1": {"Ba": 99, "Ga": 255, "O": 431}, "debye_temperature_of_the_mean_frequency_K": 639, "widest_gap_cm-1": 64, "branch_groups": [{"branches": 54, "range_cm-1": [0, 361], "kinetic_energy_percent": {"O": 41, "Ga": 36, "Ba": 22}}, {"branches": 2, "range_cm-1": [379, 412], "kinetic_energy_percent": {"O": 69, "Ga": 30}}, {"branches": 12, "range_cm-1": [459, 579], "kinetic_energy_percent": {"O": 81, "Ga": 19}}, {"branches": 12, "range_cm-1": [643, 743], "kinetic_energy_percent": {"O": 90, "Ga": 10}}, {"branches": 4, "range_cm-1": [777, 834], "kinetic_energy_percent": {"O": 95}}], "zero_point_energy_meV_per_atom": 62.0, "vibrational_free_energy_meV_per_atom": {"50 K": 62, "100 K": 59, "200 K": 47, "298 K": 27, "600 K": -71, "1000 K": -257}, "vibrational_entropy_J_per_K_mol_atoms": {"50 K": 2.2, "100 K": 7.1, "200 K": 16.1, "298 K": 23.2, "600 K": 38.3, "1000 K": 50.5}, "isochoric_heat_capacity_J_per_K_mol_atoms": {"50 K": 4.5, "100 K": 9.9, "200 K": 16.1, "298 K": 19.5, "600 K": 23.2, "1000 K": 24.3}, "isochoric_specific_heat_at_298_K_J_per_g_K": 0.4, "mean_on_site_force_constant_N_per_m": {"Ba": 95, "Ga": 380, "O": 224}, "rms_displacement_along_one_axis_at_298_K_Å": {"Ba": 0.091, "Ga": 0.078, "O": 0.104}, "rms_displacement_along_one_axis_at_0_K_Å": {"Ba": 0.038, "Ga": 0.038, "O": 0.061}, "rms_displacement_by_axis_at_298_K_Å": {"Ba": {"a": 0.086, "b": 0.089, "c": 0.099}, "Ga": {"a": 0.082, "b": 0.074, "c": 0.077}, "O": {"a": 0.107, "b": 0.101, "c": 0.102}}}, "structure": {"cell": {"a": 8.51, "b": 18.835, "c": 5.337}, "sites": [["Ba", "4a", 0, 0.1195, 0], ["Ba", "4a", 0, 0.37, 0.4643], ["Ga", "8b", 0.2042, 0.2102, 0.4728], ["Ga", "8b", 0.216, 0.0442, 0.4935], ["O", "4a", 0, 0.0525, 0.4845], ["O", "4a", 0, 0.2205, 0.3655], ["O", "8b", 0.2101, 0.3732, 0.8515], ["O", "8b", 0.2116, 0.2107, 0.818], ["O", "8b", 0.2243, 0.4635, 0.324]], "relaxed_in": "r²SCAN", "starting_structure": "a guess, made by putting other elements into another crystal's structure, and relaxing or resizing it with learned potentials"}, "ground_state": {"method": "r²SCAN", "program": "dft", "energy_above_hull_meV_per_atom": 0, "magnetic_order": "none"}, "notes_on_the_results": {"notes": ["The zone's boundary is listed only where a wave doubles the cell. The softest mode there has 43% of its kinetic energy on Ga, 33% on Ba and 24% on O, and moves the atoms mostly along a. O moves furthest."]}, "run_times": {"this_property": ["r²SCAN single point (28 atoms, 64 k-points): 60 s on 4 vCPUs (AMD EPYC).", "r²SCAN single point, 199 runs: from 20 s (28 atoms, 64 k-points) to 74 s (56 atoms, 32 k-points) on 16 vCPUs (AMD EPYC), summing to 2.2 h.", "r²SCAN DFPT permittivity and Born charges with their ground state (28 atoms, 24 k-points, further k-points of its own for the field's response): 22 s on 16 vCPUs (AMD EPYC).", "phonopy, phonon spectrum and thermal properties from given force constants (28 atoms): 7 s on 4 vCPUs (AMD EPYC).", "phonopy, phonon density of states from given force constants (28 atoms): 4 s on 4 vCPUs (AMD EPYC).", "phonopy, phonon dispersion from given force constants (28 atoms): 2 s on 4 vCPUs (AMD EPYC).", "Together these used 35 vCPU-hours."]}}